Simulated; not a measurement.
{"film": "amorphous Ga–Zn oxide (Ga:Zn = 1:5)", "defect": "one H in an oxygen vacancy", "series": "Single H atoms in oxygen vacancies in amorphous Ga–Zn oxide (Ga:Zn = 1:5), from site to site", "method": "Plane-wave PAW DFT in our DFT code, at the one k-point (¼, ¼, ¼) and at the film's own fixed lattice. r²SCAN found the structures, with the middle of a smooth cutoff at 330 eV in the searches and then at 540 eV. HSE06, DD-PBE0 and HISS are single points at those structures, at 510 eV. DD-PBE0 has 1/ε∞ = 0.288 of exact exchange, by the film's calculated ε∞, and HISS is a double range-separated hybrid. An even number of electrons was relaxed without spin, and then tested for a lower magnetic state in r²SCAN, but in the hybrids only at saddles with a narrow gap. \"HSE06, relaxed\" is no single point, but has each structure converged again in HSE06. At each charge DFT relaxed starting structures about the site, and for a full shell that stayed there a learned potential proposed more. The lowest form at the site was taken, which needn't be the lowest in the cell. Where hops were searched, it then settled, step by step, into any lower minimum that it reaches with its electrons kept, either over less than 0.2 eV or, if that minimum is no hop away, by a way no higher than its lowest hop. Values are for the settled form unless they say otherwise. Only forms with the H on metal were searched, and a hydroxyl beside trapped electrons may lie lower. Further electrons count as the defect's if a metal within 4.2 Å of the H has a good share of them, so their trap may be a new bond beside it. Some starts at −1 moved metals or an O by 1 to 3 Å to make room for one, and how fast such a form arises is unknown. The learned potential followed up only the first round of those starts, and only where that gave a new or lower form. A hop moves an O or H by over 1.5 Å to another site, or changes what an H is bonded to. It keeps any trapped electrons at every minimum and saddle on its way, and in r²SCAN has a barrier back of at least 0.15 eV. Its barrier is r²SCAN's highest saddle over the start, with no zero-point energy or correction for images. Where it has several, those within 0.1 eV of that one were tested too, and some lower ones, as where its prefactor is large. Its rate adds the waiting time over any of them that lengthens the wait by a quarter or more in some method. An untested one may still be the slowest. A rate is along that one way, and counts no time in any minimum but the start. A hop's end may fall further. A single hop may be undone, so these aren't the activation energies of diffusion. Climbing-image nudged elastic bands (NEBs) ran towards the likeliest neighbouring minima. A saddle was sought at each hump, and any that converged was relaxed down both sides, until saddles, or NEBs with no hump, joined the two ends, or a few rounds had run. The lowest hops found are given, with each sort of end in turn. Rates are from harmonic transition-state theory with quantum modes and no thermal expansion, times Skodje and Truhlar's tunnelling factor for a parabolic barrier. A prefactor is one saddle's rate divided by exp(−barrier/kT), so it includes the zero-point energy, which the barrier leaves out. Every method's rate has r²SCAN's prefactor, in which any other mode within 15 cm⁻¹ of zero counts as 15. The modes are the whole cell's, at the lower cutoff. Structures and charges are r²SCAN's. In, Ga and Zn count as bonded to O within 2.65, 2.35 and 2.5 Å, and to H within 2.45, 2.2 and 2.25. A bond to O is broken or made if it passes that by 0.15 Å on both sides. Coordinates are in Å from the O, the vacant site, the H or the middle of two H.", "film's_making": "The film is modelled by 7 cubic, periodic and stoichiometric cells of 150 atoms, with no surface and no hydrogen of their own. A learned potential cooled each from a melt, at 30 K/ps from 1,900 to 700 K, at no pressure. Most compositions were cooled more slowly, but those like this one then tend to crystallise. 1 more of this film's cells was dropped for beginning to crystallise. r²SCAN relaxed the cells to zero pressure, though a cube keeps a shear stress of about 1 GPa, and aged them: it put a vacancy (neutral, and +2) or a proton at each O, or a hydride beside each metal atom, relaxed, undid that and relaxed again, and kept any form that was over 0.04 eV lower with no O–O or metal–metal bond. A wider search can still find lower ones. A sputtered or ALD film isn't made so, and its structure may differ.", "known_errors": "At 34 sites r²SCAN's search was repeated with twice the effort and another seed. Of their 50 lowest barriers, 37 stayed within 0.05 eV. The rest moved by a median of 24%, and three several-fold, mostly as the defect began in another form. At the full cutoff and with opposite finite differences, 12 hops' r²SCAN prefactors moved by 0.08 of a decade (root mean square; 20%), but the harmonic approximation itself wasn't tested. Converged again in cells eight times as large, in r²SCAN at the lower cutoff, 61 barriers moved by 0.10 eV (root mean square; 12% of their mean), and most where the defect rearranges the film widely. Nine more had saddles whose filled level lay over r²SCAN's conduction edge or within 0.3 eV of it, and at least four of those ionised. Even with their electrons kept at the defect, the nine fell by 25% on average (17% in HSE06 at those structures), and two by over 75%. At the same structures, 31 r²SCAN barriers differed in VASP by 0.05 eV (root mean square; 6%). Against the RPA at the same structures, 36 barriers of defects with H were on average 12% lower in r²SCAN, and 7 to 8% in HSE06 and DD-PBE0, while HISS's scattered by 12%. For 24 of bare vacancies, the root mean square difference was 5% in HSE06 and DD-PBE0, 10% in r²SCAN and 14% in HISS.", "lab_check": "We found no measured barrier or rate that is known to be this defect's, so these values are unchecked. Models of films' anneals and transistors' drift that were built on like calculations have missed their tests against measurements.", "cell": {"atoms": "Ga12 Zn60 O78", "side_Å": 12.29, "film's_density_g/cm³": 5.27}, "site": "cell 7, site 113 (Zn5), an O that was chosen at random, apart from its cell's others, but its defect then led to a lower form of the cell, in which it needn't be a typical one", "charges": [{"charge": "+1", "start": {"vacant_O_site_in_the_perfect_film": {"its_metals_(and_how_many_O_each_has)": "Zn at 2.00 Å (4 O), Zn at 2.04 Å (4 O), Zn at 2.15 Å (5 O), Zn at 2.18 Å (4 O), Zn at 2.38 Å (4 O)", "Bader_charge_e": -1.28, "electron's_potential_energy_over_the_mean_at_O_eV": 0.13}, "hydrogen_is": "H on metal", "hydrogen": [{"nearest_O_Å": 2.487, "its_metals": "Zn at 1.64 Å (3 O), Zn at 1.79 Å (3 O)", "Bader_charge_e": -0.44}]}, "search": "36 relaxations at neighbouring places, 28 NEBs and 32 saddles", "hops": [{"hop": "H moves among the metals", "saddles_on_the_way": 1, "H_moves_Å": [3.15], "film's_change": {"furthest_move": "Zn by 1.25 Å", "move_over_0.5_Å": "2 Zn and 1 O", "bonds_broken": "1 Zn–O", "bonds_made": "1 Ga–O"}, "saddle": {"its_unstable_mode_moves_most": "H", "hydrogen": [{"nearest_O_Å": 2.536, "its_metals": "Zn at 1.66 Å (3 O), Zn at 2.12 Å (3 O), Zn at 2.22 Å (3 O)", "Bader_charge_e": -0.44}], "atoms_within_3.5_Å_of_the_moving_H_xyz": "H 0.00 0.00 0.00; Zn 0.37 -0.35 1.58; Zn 0.28 1.99 -0.68; Zn 0.39 -1.98 -0.91; O 2.16 -1.05 -0.81; O 0.50 1.34 -2.42; O -1.04 0.44 2.62; O -1.06 2.70 0.37; O -0.50 -1.48 -2.54; O 2.08 0.46 2.23; Zn -2.73 1.56 -0.16; Zn 1.98 0.06 -2.45; O 0.66 -2.25 2.12; Zn -1.11 0.25 -2.98; Zn 3.26 -0.47 0.73; O -2.68 0.78 -2.03; Ga -2.50 -0.58 2.34; O -2.22 -2.24 1.51", "imaginary_wavenumber_cm⁻¹": 200}, "end": {"hydrogen_is": "H on metal", "hydrogen": [{"nearest_O_Å": 2.682, "its_metals": "Zn at 1.68 Å (3 O), Zn at 1.72 Å (3 O)", "Bader_charge_e": -0.44}]}, "end_over_the_start_eV": {"r²SCAN": 0.56, "HSE06": 0.64, "DD-PBE0": 0.68, "HISS": 0.81, "HSE06, relaxed": 0.64}, "barrier_eV": {"r²SCAN": 0.71, "HSE06": 0.79, "DD-PBE0": 0.84, "HISS": 1.0, "HSE06, relaxed": 0.79}, "barrier's_range_across_methods": {"eV": 0.28, "percent_of_their_mean": 34}, "zero-point_change_eV": -0.07, "rates": {"100 °C": {"prefactor_THz": 15.0, "log10_of_the_rate_per_second": {"r²SCAN": 3.6, "HSE06": 2.5, "DD-PBE0": 1.9, "HISS": -0.3, "HSE06, relaxed": 2.5}, "range_in_decades": 3.8, "H's_rate_over_D's": 1.4}, "250 °C": {"prefactor_THz": 10.0, "log10_of_the_rate_per_second": {"r²SCAN": 6.2, "HSE06": 5.4, "DD-PBE0": 5.0, "HISS": 3.4, "HSE06, relaxed": 5.4}, "range_in_decades": 2.7, "H's_rate_over_D's": 1.3}, "400 °C": {"prefactor_THz": 8.8, "log10_of_the_rate_per_second": {"r²SCAN": 7.6, "HSE06": 7.0, "DD-PBE0": 6.7, "HISS": 5.5, "HSE06, relaxed": 7.0}, "range_in_decades": 2.1, "H's_rate_over_D's": 1.2}}}, {"hop": "H moves among the metals", "saddles_on_the_way": 2, "H_moves_Å": [3.41], "film's_change": {"furthest_move": "Zn by 1.73 Å", "move_over_0.5_Å": "4 Zn and 3 O", "bonds_broken": "2 Zn–O", "bonds_made": "1 Ga–O and 3 Zn–O"}, "saddle": {"its_unstable_mode_moves_most": "H", "hydrogen": [{"nearest_O_Å": 2.221, "its_metals": "Zn at 1.54 Å (3 O), Zn at 2.25 Å (3 O)", "Bader_charge_e": -0.39}], "atoms_within_3.5_Å_of_the_moving_H_xyz": "H 0.00 0.00 0.00; Zn 0.35 -0.05 1.50; O 0.14 0.61 -2.13; Zn -1.62 0.14 -1.55; O -2.20 -1.08 -0.20; Zn 1.77 -0.45 -1.75; Zn -0.56 -2.37 -0.71; Zn -0.16 2.50 -1.48; O 2.10 0.55 2.02; O -1.30 0.54 2.67; O 1.21 -2.33 -1.59; O 3.04 0.31 -0.57; O 0.03 -1.71 2.62; Zn -2.76 -0.57 1.69", "imaginary_wavenumber_cm⁻¹": 355}, "end": {"hydrogen_is": "H on metal", "hydrogen": [{"nearest_O_Å": 2.447, "its_metals": "Zn at 1.59 Å (3 O), Zn at 1.73 Å (4 O)", "Bader_charge_e": -0.41}]}, "end_over_the_start_eV": {"r²SCAN": 0.91, "HSE06": 1.05, "DD-PBE0": 1.11, "HISS": 1.32, "HSE06, relaxed": 1.05}, "barrier_eV": {"r²SCAN": 1.15, "HSE06": 1.29, "DD-PBE0": 1.35, "HISS": 1.59, "HSE06, relaxed": 1.29}, "barrier's_range_across_methods": {"eV": 0.45, "percent_of_their_mean": 33}, "zero-point_change_eV": -0.08, "rates": {"100 °C": {"prefactor_THz": 26.0, "log10_of_the_rate_per_second": {"r²SCAN": -2.1, "HSE06": -4.0, "DD-PBE0": -4.9, "HISS": -8.1, "HSE06, relaxed": -4.0}, "range_in_decades": 6.0, "H's_rate_over_D's": 1.4}, "250 °C": {"prefactor_THz": 19.0, "log10_of_the_rate_per_second": {"r²SCAN": 2.2, "HSE06": 0.8, "DD-PBE0": 0.2, "HISS": -2.1, "HSE06, relaxed": 0.8}, "range_in_decades": 4.3, "H's_rate_over_D's": 1.3}, "400 °C": {"prefactor_THz": 17.0, "log10_of_the_rate_per_second": {"r²SCAN": 4.6, "HSE06": 3.6, "DD-PBE0": 3.1, "HISS": 1.3, "HSE06, relaxed": 3.6}, "range_in_decades": 3.3, "H's_rate_over_D's": 1.3}}}, {"hop": "from H on metal to a hydroxyl", "saddles_on_the_way": 4, "H_moves_Å": [3.76], "film's_change": {"furthest_move": "Zn by 1.13 Å", "move_over_0.5_Å": "1 Zn and 1 O", "bonds_broken": "2 Zn–O", "bonds_made": "1 Zn–O"}, "saddle": {"its_unstable_mode_moves_most": "H", "hydrogen": [{"nearest_O_Å": 1.462, "its_metals": "Zn at 1.66 Å (2 O), Zn at 1.80 Å (3 O)", "Bader_charge_e": -0.03}], "atoms_within_3.5_Å_of_the_moving_H_xyz": "H 0.00 0.00 0.00; O -1.42 0.15 -0.31; Zn 1.02 -1.28 0.26; Zn 1.43 1.07 0.16; Zn -1.53 1.16 1.24; O -0.01 2.32 0.75; O 1.97 1.35 -1.73; Zn -2.05 1.26 -1.78; O 2.16 -1.82 -1.16; O 0.54 -2.67 1.43; Zn -2.75 -1.15 -0.83; Zn 2.20 -0.40 -2.56", "imaginary_wavenumber_cm⁻¹": 857}, "end": {"hydrogen_is": "a hydroxyl", "hydrogen": [{"nearest_O_Å": 0.978, "next_O_Å": 2.22, "between_those_O_Å": 3.16, "nearest_O's_metals": "Zn at 2.00 Å (4 O), Zn at 2.02 Å (3 O), Zn at 2.04 Å (4 O)", "Bader_charge_e": 0.58}], "trapped_electrons": {"of_the_highest_filled_level": "Zn with 2 O has 15% (and gains 0.60 e), Zn with 3 O has 11% (and gains 0.25 e), Zn with 3 O has 10% (and gains 0.28 e)", "closest_of_those_metals": "Zn–Zn at 2.37 Å, against 2.65 in the perfect film"}}, "end_over_the_start_eV": {"r²SCAN": 0.51, "HSE06": 0.54, "DD-PBE0": 0.57, "HISS": 0.68, "HSE06, relaxed": 0.53}, "barrier_eV": {"r²SCAN": 1.58, "HSE06": 1.7, "DD-PBE0": 1.73, "HISS": 1.81, "HSE06, relaxed": 1.7}, "barrier's_range_across_methods": {"eV": 0.23, "percent_of_their_mean": 13}, "zero-point_change_eV": 0.0, "rates": {"100 °C": {"prefactor_THz": 1.8, "log10_of_the_rate_per_second": {"r²SCAN": -9.1, "HSE06": -10.7, "DD-PBE0": -11.1, "HISS": -12.2, "HSE06, relaxed": -10.7}, "range_in_decades": 3.1, "H's_rate_over_D's": 2.2}, "250 °C": {"prefactor_THz": 1.3, "log10_of_the_rate_per_second": {"r²SCAN": -3.1, "HSE06": -4.3, "DD-PBE0": -4.5, "HISS": -5.3, "HSE06, relaxed": -4.2}, "range_in_decades": 2.2, "H's_rate_over_D's": 1.7}, "400 °C": {"prefactor_THz": 1.1, "log10_of_the_rate_per_second": {"r²SCAN": 0.2, "HSE06": -0.7, "DD-PBE0": -0.9, "HISS": -1.5, "HSE06, relaxed": -0.7}, "range_in_decades": 1.7, "H's_rate_over_D's": 1.6}}}]}], "note_on_the_runs": "A run of rough relaxations has up to four, with the time of all and the steps of the longest.", "run_times": ["rough r²SCAN relaxations of a search, in our DFT code, 18 runs (150 atoms): 327 to 1,961 s each on 4 vCPUs (AMD EPYC, Intel Xeon).", "rough r²SCAN bands, with their saddles and descents, in our DFT code, 24 runs (150 atoms): 253 to 7,181 s each on 4 vCPUs (AMD EPYC, Intel Xeon).", "rough r²SCAN bands, with their saddles and descents, in our DFT code, 31 runs (150 atoms): 96 to 4,431 s each on 8 vCPUs (AMD EPYC, AMD EPYC 9755, Intel Xeon).", "r²SCAN saddle search and single point, in our DFT code, 3 runs (150 atoms): 176 to 284 s each on 8 vCPUs (AMD EPYC).", "single points in HSE06, DD-PBE0, HISS, with the search for lower states, in our DFT code, 6 runs (150 atoms): 38 to 54 s each on one H100.", "HSE06 saddle search and single point, in our DFT code, 3 runs (150 atoms): 23 to 28 s each on one H100.", "r²SCAN relaxation and single point, in our DFT code, 3 runs (150 atoms): 143 to 241 s each on 8 vCPUs (AMD EPYC).", "HSE06 relaxation and single point, in our DFT code, 3 runs (150 atoms): 21 to 29 s each on one H100.", "the whole cell's rough r²SCAN force constants, by finite differences, in our DFT code, 4 runs (150 atoms): 136 to 185 s each on one H100."]}